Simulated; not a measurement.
{"formula": "Y4GaSn3", "space_group": "Pmm2", "property": "plasma frequency and Fermi velocity", "method": {"name": "r²SCAN", "program": "The DFT code and BoltzTraP2 26.3.1", "known_error": "In our tests on 28 metals, its plasma frequencies missed the measured ones by 13% in the median and were mostly too high, most of all in the magnets Fe and FeSn, at 1.7 and 2.6 times the measured."}, "notes": ["BoltzTraP2 interpolated the bands from 1144 irreducible k-points. The sums over the Fermi surface are at 300 K, without spin–orbit coupling. The plasma frequency is Drude's, unscreened. All electrons are taken to have one mean free path λ, which isn't calculated. Correlations that make electrons heavier are left out."], "values": {"plasma_frequency_eV": 3.28, "rms_fermi_velocity_1e5_m_per_s": 4.44, "resistivity_times_mean_free_path_1e-16_ohm_m2": 21.1, "lowest_plasma_frequency_eV": 2.0, "highest_plasma_frequency_eV": 4.76, "resistivity_times_mean_free_path_along_best_axis_1e-16_ohm_m2": 9.87, "resistivity_times_mean_free_path_along_worst_axis_1e-16_ohm_m2": 60.8}, "structure": {"cell": {"a": 4.207, "b": 4.5, "c": 11.267}, "sites": [["Y", "1a", 0, 0, 0], ["Y", "1b", 0, 0.5, 0.5124], ["Y", "1c", 0.5, 0, 0.2821], ["Y", "1d", 0.5, 0.5, 0.7778], ["Ga", "1a", 0, 0, 0.7314], ["Sn", "1b", 0, 0.5, 0.2375], ["Sn", "1c", 0.5, 0, 0.5649], ["Sn", "1d", 0.5, 0.5, 0.0519]], "relaxed_in": "r²SCAN", "starting_structure": "a guess, made by putting other elements into a structure that a learned potential had relaxed, and scaling its cell"}, "ground_state": {"method": "r²SCAN", "program": "dft", "energy_above_hull_meV_per_atom": 24, "magnetic_order": "none"}, "notes_on_the_results": {"notes": ["The plasma frequency is 4.76 eV along a, 2.38 along c and 2.00 along b, with a root mean square of 3.28. On their own k-mesh, these sums have 0.56 states per eV and atom at the Fermi level.", "The resistivity times λ is 9.87 × 10⁻¹⁶ Ω m² along a, 41.2 along c and 60.8 along b, with a harmonic mean of 21.1."]}, "run_times": {"this_property": ["r²SCAN single point with band energies (8 atoms, 200 k-points, bands at 72 k-points): 33 s on 4 vCPUs (AMD EPYC).", "r²SCAN single point with band energies, 6 runs (8 atoms, 200 k-points): from 14 s (bands at 180 k-points) to 42 s (bands at 448 k-points) on 16 vCPUs, summing to 2.8 min.", "BoltzTraP2, band interpolation and Boltzmann transport, 4 runs (8 atoms, 6 bands): from 4 s (72 irreducible k-points) to 11 s (1,144 irreducible k-points) on 4 vCPUs (AMD EPYC), summing to 25 s.", "Together these used 49 vCPU-minutes."]}}